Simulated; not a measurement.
{"material": "I-42d CuGaSe₂(110) on Pa-3 MgTe₂(110)", "family": "junctions of semiconductors and insulators", "design": {"substrate": "MgTe2", "film": "CuGaSe2", "fit": 1}, "method": "One abrupt interface between two stoichiometric slabs in vacuum, at 0 K, with the film strained to the substrate. Indices are on the axes of each space group's standard setting. Each crystal was relaxed beforehand in r²SCAN+rVV10 in VASP. The learned potential PET-MAD ranked its faces and endings, and with D3 chose the arrangement, and but for magnetic metals and some other magnets set the film's thinning and inner displacements and each slab's far face, which DFT holds as they are. r²SCAN+rVV10 in our DFT code (PAW, 480 eV, dipole correction) relaxed up to 6 Å on each side of the interface, and the same atoms of each slab alone, for up to three pairs of endings. The values are those of the pair with the highest work of separation less the cost of its two cuts, which is the potential's less what the bare slabs gain in DFT. Band edges are those of the unstrained bulk crystals in HSE06, plus any spin–orbit shift from r²SCAN in VASP, lined up by the atoms' potentials in each slab's middle, and followed to the interface along any field there.", "check_against_measurements": {"summary": "The valence offsets were compared with published measurements on 103 pairs, whatever face was measured, and the conduction offsets on 40, many of them derived from measured gaps. They were 0.91 and 0.93 eV off (root mean square). Half of the valence offsets were within 0.38 eV, but 19 missed by over 1 eV, and the worst by 3.9 eV. Sorted afterwards, those with a face that is said to be made neutral by a partly filled plane, or with a warning of a field, did no better than predicting no change, and those with a gap of over 6 eV were about 1.2 eV off. The work and the dipole are unchecked. About a fifth of the library was added after this comparison: most of its magnets, ordered alloys and semimetals, every crystal of over 24 atoms, and those with Pr, Nd or a noble gas.", "properties": {"valence offset": {"bar": "missed, with a mean error in a change of 0.92 eV, against a bar of 0.35 and 1.76 for predicting no change", "least_change_taken_as_resolved": "0.95 eV"}, "conduction offset": {"bar": "missed, with a mean error in a change of 0.70 eV, against a bar of 0.35 and 1.42 for predicting no change", "least_change_taken_as_resolved": "0.95 eV"}}}, "known_limit": "Our DFT code often warns that a k-mesh, which is shifted off Γ, lacks the crystal's symmetry. For 107 bulk crystals with that warning, the HSE06 gaps were within 0.1 eV of VASP's. Its effect on the slabs is untested.", "warnings": ["Nothing tests how far the two crystals would react in time, or whether this interface could be grown. Other faces, endings or oxygen contents can give very different values."], "caution": "Some of these results are doubtful; see the notes after them.", "substrate": {"formula": "MgTe2", "space_group": "Pa-3", "lattice_lengths_A": [7.043, 7.043, 7.043], "face": "(110)", "cells_in_the_ending": 1, "outer_planes_before_relaxing": "Te, Mg₂Te₂ at 1.1 Å, Te₂ at 2.4 Å (the cut goes through a plane of Te₂, and leaves it partly filled, with Te)", "on_the_relaxed_bare_face": "each element's outermost atom lies at a depth of 0.0 Å for Te and 1.5 Å for Mg", "hse06_gap_eV": 1.74, "r2scan_rvv10_gap_without_spin_orbit_coupling_eV": 1.33, "spin_orbit_coupling_included": true, "bare_ionisation_energy_eV": 5.43, "bare_electron_affinity_eV": 3.69}, "film": {"formula": "CuGaSe2", "space_group": "I-42d", "lattice_lengths_A": [5.594, 5.594, 11.04], "face": "(110)", "cells_in_the_ending": 1, "outer_planes_before_relaxing": "CuGaSe₂, CuGaSe₂ at 2.0 Å", "on_the_relaxed_bare_face": "each element's outermost atom lies at a depth of 0.0 Å for Se, 0.8 Å for Cu and 0.9 Å for Ga", "note": "The lattice lengths are the unstrained crystal's, and the bare levels the strained film's.", "hse06_gap_eV": 1.36, "r2scan_rvv10_gap_without_spin_orbit_coupling_eV": 0.59, "spin_orbit_coupling_included": true, "bare_ionisation_energy_eV": 5.62, "bare_electron_affinity_eV": 4.26}, "fit": "3 cells of CuGaSe₂(110) on 2 of MgTe₂(110), with [1-11] along [001], in 140.3 Å² and 252 atoms; the film is strained by +4.2% and +2.8% in the plane and −2.5% along its normal", "values": {"valence_offset_eV": -0.01, "conduction_offset_eV": -0.38, "work_of_separation_J_per_m2": 0.49, "shortest_distance_across_A": 2.62, "interface_dipole_eV": 0.18, "alignment": "between types I and II, as the two valence edges are nearly level"}, "standard_errors": {}, "definitions": {"valence_offset_eV": "The film's valence edge less the substrate's.", "conduction_offset_eV": "The film's conduction edge less the substrate's.", "work_of_separation_J_per_m2": "The energy to part the interface into two relaxed slabs, with the film still strained.", "shortest_distance_across_A": "The shortest distance between an atom of the substrate and one of the film.", "interface_dipole_eV": "How far joining raises the film's levels against the substrate's, from where a common vacuum level puts them."}, "search": ["the learned potential PET-MAD, with D3's dispersion, relaxed 32 placings, and has a work of separation of 0.54 J/m² for this one", "MgTe₂ ends, before relaxing and in one cell of its face, in Te, Mg₂Te₂ at 1.1 Å, Te₂ at 2.4 Å (the cut goes through a plane of Te₂, and leaves it partly filled, with Te)", "CuGaSe₂ ends, before relaxing and in one cell of its face, in CuGaSe₂, CuGaSe₂ at 2.0 Å"], "other_endings": [], "bonding": "shortest distance across 2.62 Å (Cu–Te, the film's atom first); contacts within 1.17 times their covalent radii and 0.7 Å of both atoms' shortest: Cu–Te 2.1 per nm² at 2.62–2.77 Å, Ga–Te 2.1 per nm² at 2.63–2.69 Å, Se–Mg 2.1 per nm² at 2.72–3.01 Å, Cu–Mg 1.4 per nm² at 2.98–3.08 Å", "structure": {"cell_A": [[7.043, 0.0, 0.0], [0.0, 19.921, 0.0], [0.0, 0.0, 60.48]], "symbols": "Te Mg Mg Te Te Te Te Mg Mg Te Te Te Te Mg Mg Te Te Te Te Mg Mg Te Te Te Te Mg Mg Te Te Te Te Mg Mg Te Te Te Te Mg Mg Te Te Te Te Mg Mg Te Te Te Te Mg Mg Te Te Te Te Mg Mg Te Te Te Te Mg Mg Te Te Te Te Mg Mg Te Te Te Te Mg Mg Te Te Te Te Mg Mg Te Te Te Te Mg Mg Te Te Te Te Mg Mg Te Te Te Te Mg Mg Te Te Te Te Mg Mg Te Te Te Se Cu Ga Se Se Cu Ga Se Se Cu Ga Se Se Cu Ga Se Se Cu Ga Se Se Cu Ga Se Se Cu Ga Se Se Cu Ga Se Se Cu Ga Se Se Cu Ga Se Se Cu Ga Se Se Cu Ga Se Se Cu Ga Se Se Cu Ga Se Se Cu Ga Se Se Cu Ga Se Se Cu Ga Se Se Cu Ga Se Se Cu Ga Se Se Cu Ga Se Se Cu Ga Se Se Cu Ga Se Se Cu Ga Se Se Cu Ga Se Se Cu Ga Se Se Cu Ga Se Se Cu Ga Se Se Cu Ga Se Se Cu Ga Se Se Cu Ga Se Se Cu Ga Se Se Cu Ga Se Se Cu Ga Se Se Cu Ga Se Se Cu Ga Se Se Cu Ga Se", "substrate_atoms": 108, "positions_from_the_learned_potential_A": [[4.68, 4.92, 7.74], [6.94, 0.11, 9.37], [7.02, 5.01, 9.28], [2.59, 1.09, 8.89], [4.37, 8.89, 8.81], [2.85, 5.05, 9.84], [6.17, 2.6, 10.37], [3.57, 7.52, 11.31], [3.38, 2.48, 11.36], [6.23, 6.39, 11.57], [0.88, 8.56, 11.49], [0.77, 2.49, 12.62], [4.3, 0.02, 12.77], [0.0, 4.98, 13.92], [0.0, 0.0, 13.92], [2.72, 6.11, 13.92], [4.32, 3.85, 13.92], [2.72, 0.0, 15.05], [6.25, 7.47, 15.28], [3.52, 2.49, 16.41], [3.52, 7.47, 16.41], [6.25, 1.36, 16.41], [0.8, 3.62, 16.41], [0.8, 7.47, 17.54], [4.32, 4.98, 17.77], [0.0, 0.0, 18.9], [0.0, 4.98, 18.9], [2.72, 1.13, 18.9], [4.32, 8.83, 18.9], [2.72, 4.98, 20.03], [6.25, 2.49, 20.26], [3.52, 7.47, 21.39], [3.52, 2.49, 21.39], [6.25, 6.34, 21.39], [0.8, 8.6, 21.39], [0.8, 2.49, 22.52], [4.32, 0.0, 22.75], [0.0, 4.98, 23.88], [0.0, 0.0, 23.88], [2.72, 6.11, 23.88], [4.32, 3.85, 23.88], [2.76, 19.9, 25.06], [6.36, 7.51, 25.2], [3.68, 2.51, 26.47], [3.71, 7.36, 26.39], [6.32, 1.34, 26.41], [0.98, 3.47, 26.03], [0.95, 7.58, 27.45], [4.2, 4.96, 27.69], [0.13, 0.27, 28.98], [6.84, 5.07, 27.98], [2.82, 1.39, 29.17], [4.59, 8.66, 28.94], [1.59, 4.2, 29.79], [4.68, 14.88, 7.74], [6.94, 10.07, 9.37], [7.02, 14.97, 9.28], [2.59, 11.05, 8.89], [4.37, 18.85, 8.81], [2.85, 15.01, 9.84], [6.17, 12.56, 10.37], [3.57, 17.48, 11.31], [3.38, 12.44, 11.36], [6.23, 16.35, 11.57], [0.88, 18.52, 11.49], [0.77, 12.45, 12.62], [4.3, 9.98, 12.77], [0.0, 14.94, 13.92], [0.0, 9.96, 13.92], [2.72, 16.07, 13.92], [4.32, 13.81, 13.92], [2.72, 9.96, 15.05], [6.25, 17.43, 15.28], [3.52, 12.45, 16.41], [3.52, 17.43, 16.41], [6.25, 11.32, 16.41], [0.8, 13.58, 16.41], [0.8, 17.43, 17.54], [4.32, 14.94, 17.77], [0.0, 9.96, 18.9], [0.0, 14.94, 18.9], [2.72, 11.09, 18.9], [4.32, 18.79, 18.9], [2.72, 14.94, 20.03], [6.25, 12.45, 20.26], [3.52, 17.43, 21.39], [3.52, 12.45, 21.39], [6.25, 16.3, 21.39], [0.8, 18.56, 21.39], [0.8, 12.45, 22.52], [4.32, 9.96, 22.75], [0.0, 14.94, 23.88], [0.0, 9.96, 23.88], [2.72, 16.07, 23.88], [4.32, 13.81, 23.88], [2.74, 9.88, 25.02], [6.25, 17.42, 25.35], [3.45, 12.4, 26.25], [3.5, 17.41, 26.47], [6.18, 11.27, 26.45], [0.69, 13.53, 26.28], [0.76, 17.46, 27.66], [3.89, 14.79, 27.69], [0.1, 9.93, 28.9], [6.58, 14.98, 28.69], [3.0, 11.08, 29.05], [4.56, 18.85, 28.92], [2.0, 14.13, 29.79], [3.25, 1.56, 52.46], [2.85, 3.88, 51.91], [0.6, 7.03, 51.88], [0.89, 4.89, 52.74], [4.51, 4.92, 50.57], [6.91, 4.23, 50.69], [4.38, 7.38, 50.54], [6.82, 1.7, 50.56], [0.96, 4.93, 48.64], [0.88, 7.39, 48.69], [3.28, 4.06, 48.64], [3.28, 1.59, 48.6], [6.81, 1.59, 46.73], [4.41, 7.38, 46.7], [6.78, 4.07, 46.7], [4.45, 4.92, 46.68], [3.28, 1.6, 44.8], [3.23, 4.05, 44.78], [0.91, 7.39, 44.78], [0.94, 4.91, 44.75], [4.46, 4.91, 42.87], [6.75, 4.06, 42.85], [4.43, 7.39, 42.85], [6.8, 1.6, 42.83], [0.93, 4.92, 40.94], [0.89, 7.37, 40.92], [3.26, 4.07, 40.92], [3.29, 1.59, 40.9], [6.81, 1.59, 39.02], [4.41, 7.38, 38.99], [6.78, 4.07, 38.99], [4.45, 4.92, 38.97], [3.28, 1.6, 37.09], [3.23, 4.05, 37.07], [0.91, 7.39, 37.06], [0.94, 4.91, 37.04], [4.45, 4.91, 35.2], [6.7, 4.02, 35.2], [4.41, 7.38, 35.12], [6.77, 1.59, 35.13], [0.94, 4.91, 33.38], [0.81, 7.34, 33.23], [3.26, 4.11, 33.2], [3.22, 1.59, 33.18], [6.56, 1.42, 31.34], [4.1, 7.39, 31.21], [6.77, 3.83, 31.5], [4.58, 4.93, 31.35], [0.9, 14.84, 52.46], [0.5, 17.16, 51.91], [5.3, 0.39, 51.88], [5.59, 18.18, 52.74], [2.16, 18.2, 50.57], [4.56, 17.51, 50.69], [2.03, 0.74, 50.54], [4.47, 14.98, 50.56], [5.65, 18.21, 48.64], [5.58, 0.75, 48.69], [0.93, 17.34, 48.64], [0.93, 14.87, 48.6], [4.46, 14.87, 46.73], [2.06, 0.74, 46.7], [4.43, 17.35, 46.7], [2.11, 18.2, 46.68], [0.93, 14.88, 44.8], [0.89, 17.33, 44.78], [5.6, 0.75, 44.78], [5.64, 18.19, 44.75], [2.12, 18.19, 42.87], [4.41, 17.34, 42.85], [2.08, 0.75, 42.85], [4.45, 14.88, 42.83], [5.63, 18.2, 40.94], [5.58, 0.73, 40.92], [0.91, 17.35, 40.92], [0.94, 14.87, 40.9], [4.46, 14.87, 39.02], [2.06, 0.74, 38.99], [4.43, 17.35, 38.99], [2.11, 18.2, 38.97], [0.93, 14.88, 37.09], [0.89, 17.33, 37.07], [5.6, 0.75, 37.06], [5.64, 18.19, 37.04], [2.09, 18.2, 35.17], [4.38, 17.32, 35.14], [2.07, 0.75, 35.13], [4.52, 14.87, 35.11], [5.57, 18.2, 33.23], [5.46, 0.68, 33.3], [0.85, 17.33, 33.24], [1.2, 14.87, 33.34], [4.95, 15.08, 31.15], [1.77, 0.54, 31.49], [4.37, 17.44, 31.22], [1.96, 18.05, 31.26], [5.6, 8.2, 52.46], [5.19, 10.52, 51.91], [2.95, 13.67, 51.88], [3.24, 11.54, 52.74], [6.85, 11.56, 50.57], [2.22, 10.87, 50.69], [6.73, 14.02, 50.54], [2.12, 8.34, 50.56], [3.3, 11.57, 48.64], [3.23, 14.03, 48.69], [5.63, 10.7, 48.64], [5.63, 8.23, 48.6], [2.12, 8.23, 46.73], [6.75, 14.02, 46.7], [2.08, 10.71, 46.7], [6.8, 11.56, 46.68], [5.63, 8.24, 44.8], [5.58, 10.69, 44.78], [3.26, 14.03, 44.78], [3.29, 11.55, 44.75], [6.81, 11.55, 42.87], [2.06, 10.7, 42.85], [6.78, 14.03, 42.85], [2.11, 8.24, 42.83], [3.28, 11.56, 40.94], [3.23, 14.01, 40.92], [5.6, 10.71, 40.92], [5.64, 8.23, 40.9], [2.12, 8.23, 39.02], [6.75, 14.02, 38.99], [2.08, 10.71, 38.99], [6.8, 11.56, 38.97], [5.63, 8.24, 37.09], [5.58, 10.69, 37.07], [3.26, 14.03, 37.06], [3.29, 11.55, 37.04], [6.83, 11.52, 35.13], [2.1, 10.71, 35.09], [6.83, 13.99, 35.14], [2.09, 8.25, 35.1], [3.34, 11.64, 33.19], [3.63, 14.08, 32.99], [5.59, 10.65, 33.18], [5.54, 8.19, 33.1], [1.77, 8.13, 31.21], [6.94, 13.89, 31.63], [2.08, 10.47, 31.48], [6.86, 11.51, 31.23]], "relaxed_positions_A": [[4.68, 4.92, 7.74], [6.94, 0.11, 9.37], [7.02, 5.01, 9.28], [2.59, 1.09, 8.89], [4.37, 8.89, 8.81], [2.85, 5.05, 9.84], [6.17, 2.6, 10.37], [3.57, 7.52, 11.31], [3.38, 2.48, 11.36], [6.23, 6.39, 11.57], [0.88, 8.56, 11.49], [0.77, 2.49, 12.62], [4.3, 0.02, 12.77], [0.0, 4.98, 13.92], [0.0, 0.0, 13.92], [2.72, 6.11, 13.92], [4.32, 3.85, 13.92], [2.72, 0.0, 15.05], [6.25, 7.47, 15.28], [3.52, 2.49, 16.41], [3.52, 7.47, 16.41], [6.25, 1.36, 16.41], [0.8, 3.62, 16.41], [0.8, 7.47, 17.54], [4.32, 4.98, 17.77], [0.0, 0.0, 18.9], [0.0, 4.98, 18.9], [2.72, 1.13, 18.9], [4.32, 8.83, 18.9], [2.72, 4.98, 20.03], [6.25, 2.49, 20.26], [3.52, 7.47, 21.39], [3.52, 2.49, 21.39], [6.25, 6.34, 21.39], [0.8, 8.6, 21.39], [0.8, 2.49, 22.52], [4.32, 0.0, 22.75], [0.0, 4.98, 23.88], [0.0, 0.0, 23.88], [2.72, 6.11, 23.88], [4.32, 3.85, 23.88], [2.75, 19.88, 25.05], [6.31, 7.49, 25.23], [3.61, 2.43, 26.42], [3.64, 7.39, 26.42], [6.31, 1.33, 26.43], [0.92, 3.5, 26.08], [0.91, 7.54, 27.47], [4.14, 4.9, 27.68], [0.19, 0.24, 28.97], [6.8, 5.05, 28.11], [2.88, 1.37, 29.2], [4.6, 8.67, 28.95], [1.7, 4.23, 29.82], [4.68, 14.88, 7.74], [6.94, 10.07, 9.37], [7.02, 14.97, 9.28], [2.59, 11.05, 8.89], [4.37, 18.85, 8.81], [2.85, 15.01, 9.84], [6.17, 12.56, 10.37], [3.57, 17.48, 11.31], [3.38, 12.44, 11.36], [6.23, 16.35, 11.57], [0.88, 18.52, 11.49], [0.77, 12.45, 12.62], [4.3, 9.98, 12.77], [0.0, 14.94, 13.92], [0.0, 9.96, 13.92], [2.72, 16.07, 13.92], [4.32, 13.81, 13.92], [2.72, 9.96, 15.05], [6.25, 17.43, 15.28], [3.52, 12.45, 16.41], [3.52, 17.43, 16.41], [6.25, 11.32, 16.41], [0.8, 13.58, 16.41], [0.8, 17.43, 17.54], [4.32, 14.94, 17.77], [0.0, 9.96, 18.9], [0.0, 14.94, 18.9], [2.72, 11.09, 18.9], [4.32, 18.79, 18.9], [2.72, 14.94, 20.03], [6.25, 12.45, 20.26], [3.52, 17.43, 21.39], [3.52, 12.45, 21.39], [6.25, 16.3, 21.39], [0.8, 18.56, 21.39], [0.8, 12.45, 22.52], [4.32, 9.96, 22.75], [0.0, 14.94, 23.88], [0.0, 9.96, 23.88], [2.72, 16.07, 23.88], [4.32, 13.81, 23.88], [2.73, 9.89, 25.02], [6.25, 17.42, 25.35], [3.45, 12.41, 26.25], [3.5, 17.38, 26.46], [6.2, 11.28, 26.45], [0.69, 13.55, 26.31], [0.78, 17.45, 27.65], [3.93, 14.78, 27.73], [0.13, 9.95, 28.9], [6.59, 15.01, 28.72], [2.98, 11.07, 29.08], [4.6, 18.83, 28.93], [2.02, 14.13, 29.81], [3.26, 1.56, 52.48], [2.86, 3.89, 51.92], [0.61, 7.04, 51.9], [0.9, 4.9, 52.76], [4.52, 4.93, 50.59], [6.92, 4.24, 50.7], [4.39, 7.39, 50.56], [6.83, 1.71, 50.58], [0.97, 4.94, 48.66], [0.9, 7.4, 48.71], [3.29, 4.07, 48.65], [3.29, 1.59, 48.61], [6.82, 1.6, 46.74], [4.42, 7.38, 46.72], [6.79, 4.07, 46.72], [4.47, 4.93, 46.7], [3.29, 1.61, 44.81], [3.24, 4.06, 44.79], [0.92, 7.39, 44.79], [0.95, 4.92, 44.77], [4.47, 4.92, 42.89], [6.77, 4.06, 42.86], [4.44, 7.39, 42.86], [6.81, 1.61, 42.84], [0.94, 4.93, 40.96], [0.9, 7.38, 40.94], [3.27, 4.07, 40.94], [3.3, 1.6, 40.91], [6.82, 1.6, 39.03], [4.42, 7.38, 39.0], [6.79, 4.07, 39.01], [4.47, 4.93, 38.99], [3.29, 1.61, 37.1], [3.24, 4.06, 37.08], [0.92, 7.39, 37.08], [0.95, 4.92, 37.05], [4.47, 4.92, 35.21], [6.73, 4.05, 35.21], [4.42, 7.39, 35.14], [6.79, 1.61, 35.14], [0.96, 4.9, 33.37], [0.82, 7.31, 33.27], [3.3, 4.09, 33.2], [3.24, 1.59, 33.18], [6.6, 1.44, 31.33], [4.12, 7.47, 31.23], [6.77, 3.84, 31.51], [4.63, 4.99, 31.38], [0.91, 14.84, 52.48], [0.51, 17.17, 51.92], [5.31, 0.4, 51.9], [5.6, 18.18, 52.76], [2.17, 18.21, 50.59], [4.58, 17.52, 50.7], [2.05, 0.75, 50.56], [4.48, 14.99, 50.58], [5.66, 18.22, 48.66], [5.59, 0.76, 48.71], [0.94, 17.35, 48.65], [0.94, 14.88, 48.61], [4.47, 14.88, 46.74], [2.07, 0.74, 46.72], [4.44, 17.35, 46.72], [2.12, 18.21, 46.7], [0.94, 14.89, 44.81], [0.9, 17.34, 44.79], [5.62, 0.75, 44.79], [5.65, 18.2, 44.77], [2.13, 18.2, 42.89], [4.42, 17.34, 42.86], [2.1, 0.75, 42.86], [4.47, 14.89, 42.84], [5.64, 18.21, 40.96], [5.59, 0.74, 40.94], [0.92, 17.35, 40.94], [0.95, 14.88, 40.91], [4.47, 14.88, 39.03], [2.07, 0.74, 39.0], [4.44, 17.35, 39.01], [2.12, 18.21, 38.99], [0.94, 14.89, 37.1], [0.9, 17.34, 37.08], [5.62, 0.75, 37.08], [5.65, 18.2, 37.05], [2.1, 18.21, 35.18], [4.39, 17.34, 35.15], [2.08, 0.76, 35.14], [4.53, 14.89, 35.14], [5.57, 18.22, 33.25], [5.49, 0.7, 33.3], [0.84, 17.35, 33.25], [1.18, 14.88, 33.33], [4.93, 15.1, 31.24], [1.79, 0.57, 31.46], [4.36, 17.47, 31.23], [1.96, 18.08, 31.28], [5.61, 8.2, 52.48], [5.21, 10.53, 51.92], [2.96, 13.68, 51.9], [3.25, 11.54, 52.76], [6.86, 11.57, 50.59], [2.23, 10.88, 50.7], [6.74, 14.03, 50.56], [2.13, 8.35, 50.58], [3.32, 11.58, 48.66], [3.24, 14.04, 48.71], [5.64, 10.71, 48.65], [5.64, 8.23, 48.61], [2.13, 8.24, 46.74], [6.77, 14.02, 46.72], [2.1, 10.71, 46.72], [6.81, 11.57, 46.7], [5.64, 8.25, 44.81], [5.59, 10.7, 44.79], [3.27, 14.03, 44.79], [3.3, 11.56, 44.77], [6.82, 11.56, 42.89], [2.07, 10.7, 42.86], [6.79, 14.03, 42.86], [2.12, 8.25, 42.84], [3.29, 11.57, 40.96], [3.24, 14.02, 40.94], [5.62, 10.71, 40.94], [5.65, 8.24, 40.91], [2.13, 8.24, 39.03], [6.77, 14.02, 39.0], [2.1, 10.71, 39.01], [6.81, 11.57, 38.99], [5.64, 8.25, 37.1], [5.59, 10.7, 37.08], [3.27, 14.03, 37.08], [3.3, 11.56, 37.05], [6.83, 11.52, 35.14], [2.1, 10.71, 35.11], [6.84, 13.99, 35.15], [2.09, 8.26, 35.12], [3.35, 11.64, 33.22], [3.61, 14.09, 33.04], [5.6, 10.66, 33.2], [5.56, 8.2, 33.13], [1.78, 8.13, 31.27], [6.95, 13.91, 31.59], [2.09, 10.46, 31.51], [6.87, 11.51, 31.25]], "largest_force_eV_per_A": 0.04}, "notes_on_the_results": {"warnings": ["MgTe₂'s bare levels, and so the dipole, are those of its partly filled plane, and may be far from a real surface's. So may the line-up, where the crystals hardly bond.", "The joined cell has next to no gap in r²SCAN, so the offsets depend on how the states there are filled.", "The joined cell has rearranged, moving an atom of Te in MgTe₂ by 1.3 Å, and another search could end elsewhere."]}, "run_times": ["structure search with the learned potential PET-MAD and D3 (252 atoms): 424 s on 16 vCPUs (AMD EPYC).", "r²SCAN+rVV10 potentials and edges of a bulk crystal in our DFT code, 2 runs (8 to 12 atoms): 6 to 7 s each on 16 vCPUs (AMD EPYC).", "HSE06 band edges of a bulk crystal in our DFT code, 2 runs (8 to 12 atoms): 14 to 18 s each on 16 vCPUs (AMD EPYC).", "r²SCAN+rVV10 relaxation of a slab in our DFT code (252 atoms): 1,397 s on 60 vCPUs (Intel Xeon).", "r²SCAN+rVV10 single point of a slab in our DFT code (252 atoms): 616 s on 60 vCPUs (Intel Xeon).", "r²SCAN+rVV10 relaxation of a slab in our DFT code, 2 runs (108 to 144 atoms): 280 to 456 s each on 16 vCPUs (Intel Xeon).", "r²SCAN+rVV10 single point of a slab in our DFT code, 2 runs (108 to 144 atoms): 394 to 412 s each on 16 vCPUs (Intel Xeon).", "r²SCAN+rVV10 relaxation of a slab in our DFT code, with no result as it stopped with an error, 2 runs: 368 to 371 s each on 16 vCPUs (Intel Xeon)."]}